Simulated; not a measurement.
{"property": "local vibrational modes of a defect", "host": "α-quartz SiO₂", "formula": "SiO2", "defect": "N on a site of O paired with an interstitial Li", "symbol": "N_O–Li_i", "charge": "+1", "space_group_of_the_host": "P3_221", "series": ["Local modes of N on a site of O paired with another defect, in α-quartz SiO₂", "Local modes of N_O–Li_i in α-quartz SiO₂, by charge", "Local modes of N_O–Li_i(+1) across hosts"], "method": "Every value is calculated by DFT, and not measured, in the plane-wave PAW program VASP 6.6.1, and is in the meta-GGA r²SCAN unless it's under another method's name. The cell has 72 sites, on the lattice of r²SCAN in our DFT code, with one mean-value k-point, a cutoff of 500 eV and the PAW files Li_sv_GW, N_GW_new, O_GW_new and Si. Its charge has a uniform background, and its forces no correction for that. Each run began with a rough one in PBEsol, from neutral atoms, whose mismatch in charge can set off a BRMIX warning there. The form and spin that it starts from were the lowest at this charge in HSE06, in a search of many sites, shapes and spins in our DFT code, on an earlier build, in which this charge is stable for some Fermi levels. That leaves out states whose carrier spreads into the host's bands. Such a search misses a lower form in about 4% of cases. r²SCAN relaxed that start, and moved the light atom (N#1) by ±0.02 Å along three axes. The other force constants began as the perfect supercell's in r²SCAN, with guessed springs for new bonds. Those that a local mode needs were then calculated, by further moves along it, until at least 95% of it lay along calculated moves. That analysis is by our own code. To compare methods, the screened hybrid HSE06 and the GGAs PBEsol and RPBE were each set to relax the defect in that cell, and to move it there along the highest of those modes, up to three (only the highest of a degenerate set), allowing for a small change in their shape. All keep that one lattice. Each method's own would change its values. There is no dispersion term, spin–orbit coupling, temperature or zero-point expansion of the lattice.", "lab_check": "For modes of heavier atoms, r²SCAN passed a check against 45 measured lines in semiconductors, with none in an oxide. It found no mode for one. Its harmonic values of the rest were 2.0% off on average and 9% at worst, and its changes between defects in one host were 8% off, with the right sign in 269 of the 270 that were over 3%. HSE06 was about 2% off, and PBEsol and RPBE 3 to 4% too low. Over both H and heavier atoms, 45 isotope shifts were 4.6% off. Most of the measured lines were read in abstracts, reviews and tables, and no mode in a gap of the host's bands was among them.", "known_error": "In 95 defects in oxides, nitrides and other crystals with wide gaps, a cell of about twice this size changed local modes by 0.5% on average and 2.6% at most, but for one that relaxed otherwise. A 2×2×2 k-mesh changed those of about 120 defects by 0.2% on average and 3% at most. Harder PAW files at 950 eV changed 115 defects' modes by 0.5% on average and 7% at most. Moving every atom changed three defects' by at most 0.2%. A mode near a band's edge can count as local in one cell and not in another, and one can be missed if it's weakly localised, above all in a gap, or if it lies mostly on a displaced neighbour. Under 1,000 cm⁻¹ HSE06's values, which come from its forces, are now and then rough. ", "definitions": "A local mode here lies outside the perfect crystal's phonon bands (over 1% above their top, or in a gap and 2.5% clear of them), and has at least 30% of its kinetic energy on the light atoms and their neighbours. The defect's other atoms may have modes of their own, which are given apart, and only where they were calculated and lie over 2% above the bands. The point group is that of the atoms within about 3 Å of the defect, to 0.05 Å. Modes that it makes degenerate are given as one, at their mean, since the cell's shape and its k-points can split them, and can lower the point group too. Wavenumbers are harmonic unless they're called anharmonic, and are for each element's commonest isotope. Whether a mode shows in infrared absorption or Raman scattering isn't calculated. A light atom's force constants and own wavenumbers are with every other atom held, along its three principal axes, and aren't lines of a spectrum. Its quartiles are those of the wavenumbers among which its kinetic energy along that axis is shared once all atoms move. Inside the host's bands these are rough, since they rest mostly on the perfect crystal's force constants, and are no sharp lines. A small v is a vacancy.", "structure_in_r²SCAN": {"shape": "One Li lies between the sites, with 3 O at 1.94 to 2.00 Å, 1 N at 2.01 Å and 2 Si at 2.57 to 2.58 Å. One N lies on a 2-fold site of O, with 2 Si at 1.72 to 1.73 Å and 1 Li at 2.01 Å. Those two atoms are 2.01 Å apart.", "point_group": "C1", "atoms_Å": {"N#1": "0.000 0.000 0.000", "Si#2": "1.142 1.112 0.654", "Si#3": "0.024 -1.236 -1.203", "Li#4": "-1.428 1.156 0.813", "O#5": "0.124 2.235 1.293"}, "largest_force_left_eV/Å": 0.005}, "electrons_in_r²SCAN": {"net_spin_μB": 1, "moments_in_the_atoms'_spheres_μB": {"N#1": 0.61}, "least_gap_within_one_spin_at_the_k_point_eV": 2.03, "energies_of_other_net_spins_above_it_unrelaxed_eV": {"3 μB": 7.05}}, "top_of_the_host's_phonon_bands_in_r²SCAN": "1226 cm⁻¹, from the force constants of a perfect cell of 144 sites. Those lack the long-range field of the longest longitudinal optical waves, which may lie higher, or in a gap. Without that field a gap among the optical bands can also close, and a mode in it then isn't listed.", "local_modes": [{"r²SCAN_wavenumber_cm⁻¹": 997, "degeneracy": 1, "lies": "in the gap between the host's phonon bands, from 861 to 1062 cm⁻¹", "shares_of_its_kinetic_energy": {"O#5": 0.37, "N#1": 0.31, "Si#2": 0.11, "Si#3": 0.04}, "moves_for_a_longest_of_1": {"N#1": "-0.32 -0.72 -0.58", "Si#2": "-0.04 0.36 0.21", "Si#3": "0.02 0.17 0.19", "Li#4": "-0.01 0.11 0.05", "O#5": "0.36 -0.73 -0.58"}, "changes_of_bonds_with_those_moves": {"N#1–Si#2": 1.18, "N#1–Si#3": -1.17, "N#1–Li#4": 0.51}, "direction_of_N#1's_move": "54° from the c axis", "isotopes_in_r²SCAN": [{"change": "¹⁵N in place of ¹⁴N at N#1", "wavenumber_cm⁻¹": 983, "shift_cm⁻¹": -13.9}, {"change": "¹⁸O in place of ¹⁶O at O#5", "wavenumber_cm⁻¹": 969, "shift_cm⁻¹": -28.0}], "by_method_cm⁻¹": {"r²SCAN": 997, "HSE06": 1004, "PBEsol": 980, "RPBE": 964}, "methods'_range_as_%_of_their_mean": 4.1}], "light_atoms_in_r²SCAN": [{"atom": "N#1", "neighbours_Å": {"Si#2": 1.722, "Si#3": 1.725, "Li#4": 2.009}, "principal_axes": [{"axis": "-0.29 -0.75 -0.59", "force_constant_eV/Å²": 45.8, "own_wavenumber_cm⁻¹": 943, "quartiles_cm⁻¹": [1000, 1000, 1050]}, {"axis": "-0.93 0.09 0.34", "force_constant_eV/Å²": 12.6, "own_wavenumber_cm⁻¹": 494, "quartiles_cm⁻¹": [310, 480, 550]}, {"axis": "0.20 -0.65 0.73", "force_constant_eV/Å²": 7.15, "own_wavenumber_cm⁻¹": 373, "quartiles_cm⁻¹": [260, 390, 430]}]}], "bonds_by_method_Å": {"mean from N#1 to Si#2 and Si#3": {"r²SCAN": 1.724, "HSE06": 1.725, "PBEsol": 1.721, "RPBE": 1.729}}, "host_crystal": {"primitive_cell_Å": ["4.9192 0.0000 0.0000", "-2.4596 4.2602 0.0000", "0.0000 0.0000 5.4160"], "supercell_matrices": {"72 sites": [[-1, -2, -1], [1, 2, -1], [2, 0, -1]]}}, "run_times": ["r²SCAN relaxation, force constants and local modes, in VASP, in the small cell (73 atoms): 3,972 s on 16 vCPUs (AMD EPYC).", "HSE06 relaxation and displacements, in VASP, in the small cell (73 atoms): 1,818 s on 32 vCPUs (Intel Xeon).", "PBEsol relaxation and displacements, in VASP, in the small cell (73 atoms): 466 s on 16 vCPUs (AMD EPYC).", "RPBE relaxation and displacements, in VASP, in the small cell (73 atoms): 202 s on 16 vCPUs (AMD EPYC).", "r²SCAN single point at another spin, in VASP, in the small cell (73 atoms): 182 s on 16 vCPUs (Intel Xeon)."]}